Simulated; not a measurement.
{"material": "Fm-3m Ni(111) on P4/nmm LaCuOSe(101)", "family": "metals on semiconductors and insulators", "design": {"substrate": "LaCuOSe", "film": "Ni", "fit": 1}, "method": "One abrupt interface between two stoichiometric slabs in vacuum, at 0 K, with the film strained to the substrate. Indices are on the axes of each space group's standard setting. Each crystal was relaxed beforehand in r²SCAN+rVV10 in VASP. The learned potential PET-MAD ranked its faces and endings, and with D3 chose the arrangement, and but for magnetic metals and some other magnets set the film's thinning and inner displacements and each slab's far face, which DFT holds as they are. r²SCAN+rVV10 in our DFT code (PAW, 480 eV, dipole correction) relaxed up to 6 Å on each side of the interface, and the same atoms of each slab alone, for up to three pairs of endings. The values are those of the pair with the highest work of separation less the cost of its two cuts, which is the potential's less what the bare slabs gain in DFT. Band edges are those of the unstrained bulk crystals in HSE06, plus any spin–orbit shift from r²SCAN in VASP, lined up by the atoms' potentials in each slab's middle, and followed to the interface along any field there.", "check_against_measurements": {"summary": "The barriers were compared with published measurements on 249 pairs, whatever face was measured and with a pair's two barriers related by its measured gap, and were 0.45 eV off for electrons and 0.53 for holes (root mean square), with the largest misses on wide gaps. Their differences between two substrates under one metal beat predicting none, though for electrons only narrowly without the gaps of over 5 eV, but those between two metals on one substrate didn't: they were 0.44 eV off against 0.38, though 70% of those measured at 0.2 eV or more had the right sign. The works were compared with those of 62 pairs, mostly from liquid drops on ceramics or glass and then raised by 28% (the median by which the solid metals' calculated surface energies exceed their liquids' measured surface tensions), and were 0.76 J/m² too high on average, most of all on nitrides, SiC and diamond, and their differences were worse than predicting none (1.04 against 0.54 J/m²). The dipole is unchecked. Where two metals' barriers were calculated to differ by 0.65 eV or more, the measured difference was typically a third of that, so a ranking of metals is the calculation's, and may not hold in real contacts. The 25 electron barriers that were calculated at 0.6 eV or less, with 1.5 eV or more for holes, were 0.5 eV too low on average. About a fifth of the library was added after this comparison: most of its magnets, ordered alloys and semimetals, every crystal of over 24 atoms, and those with Pr, Nd or a noble gas. Eleven electron barriers with those metals, seven of them Cr's, were then 0.77 eV off, or 0.43 without Cr on BN, which was 2.2 eV too low. Three more were stopped unfinished.", "properties": {"electron barrier": {"bar": "missed, with an error in a change of substrate of 0.63 eV, against a bar of 0.40 and 1.31 for predicting no change", "least_change_taken_as_resolved": "0.65 eV"}, "hole barrier": {"bar": "missed, with an error in a change of substrate of 0.80 eV, against a bar of 0.40 and 1.71 for predicting no change", "least_change_taken_as_resolved": "0.8 eV"}}, "failed": {"a barrier's change between two metals on one substrate": "an error of 0.44 eV, against a bar of 0.40 and 0.38 for predicting no change", "work of separation": "an error in a change of 1.04 J/m², against a bar of 0.45 and 0.54 for predicting no change"}}, "known_limit": "Against measurements of liquid metals on crystals with a gap, this method's works of separation did worse than predicting no change. They are those of ideal, clean faces, and can be many times the measured ones, above all on diamond, SiC and nitrides.", "warnings": ["Nothing tests how far the two crystals would react in time, or whether this interface could be grown. Other faces, endings or oxygen contents can give very different values."], "substrate": {"formula": "LaCuOSe", "space_group": "P4/nmm", "lattice_lengths_A": [4.043, 4.043, 8.748], "face": "(101)", "cells_in_the_ending": 1, "outer_planes_before_relaxing": "Se, CuO at 0.6 Å, La at 1.1 Å, La at 1.9 Å", "on_the_relaxed_bare_face": "each element's outermost atom lies at a depth of 0.0 Å for Se, 0.6 Å for O, 1.0 Å for La and 1.0 Å for Cu", "hse06_gap_eV": 2.62, "r2scan_rvv10_gap_without_spin_orbit_coupling_eV": 1.82, "spin_orbit_coupling_included": true, "bare_ionisation_energy_eV": 5.06, "bare_electron_affinity_eV": 2.43}, "film": {"formula": "Ni", "space_group": "Fm-3m", "lattice_lengths_A": [3.469, 3.469, 3.469], "face": "(111)", "cells_in_the_ending": 1, "outer_planes_before_relaxing": "Ni, Ni at 2.0 Å", "note": "The lattice lengths are the unstrained crystal's, and the bare levels the strained film's.", "bare_work_function_eV": 5.14}, "fit": "8 cells of Ni(111) on 1 of LaCuOSe(101), with [1-21] along [010], in 39.0 Å² and 88 atoms; the film is strained by −1.8% and −4.9% in the plane and +3.6% along its normal", "values": {"electron_barrier_eV": 1.48, "hole_barrier_eV": 1.15, "work_of_separation_J_per_m2": 1.67, "shortest_distance_across_A": 1.93, "interface_dipole_eV": 1.23}, "standard_errors": {}, "definitions": {"electron_barrier_eV": "The substrate's conduction edge less the Fermi level.", "hole_barrier_eV": "The Fermi level less the substrate's valence edge.", "work_of_separation_J_per_m2": "The energy to part the interface into two relaxed slabs, with the film still strained.", "shortest_distance_across_A": "The shortest distance between an atom of the substrate and one of the film.", "interface_dipole_eV": "How far joining raises the film's levels against the substrate's, from where a common vacuum level puts them."}, "search": ["the learned potential PET-MAD, with D3's dispersion, relaxed 32 placings of 2 pairs of endings, and has a work of separation of 1.90 J/m² for this one", "LaCuOSe ends, before relaxing and in one cell of its face, in Se, CuO at 0.6 Å, La at 1.1 Å, La at 1.9 Å", "in the search, ferromagnetic Ni kept its bulk's structure throughout"], "other_endings": [], "bonding": "shortest distance across 1.93 Å (Ni–O, the film's atom first); contacts within 1.17 times their covalent radii and 0.7 Å of both atoms' shortest: Ni–O 2.6 per nm² at 1.93 Å, Ni–Se 7.7 per nm² at 2.32–2.45 Å, Ni–Cu 7.7 per nm² at 2.40–2.60 Å, Ni–La 7.7 per nm² at 2.84–3.73 Å", "structure": {"cell_A": [[4.043, 0.0, 0.0], [0.0, 9.637, 0.0], [0.0, 0.0, 43.2]], "symbols": "Se Cu O La La Cu O Se Se Cu O La La Cu O Se Se Cu O La La Cu O Se Se Cu O La La Cu O Se Se Cu O La La Cu O Se Ni Ni Ni Ni Ni Ni Ni Ni Ni Ni Ni Ni Ni Ni Ni Ni Ni Ni Ni Ni Ni Ni Ni Ni Ni Ni Ni Ni Ni Ni Ni Ni Ni Ni Ni Ni Ni Ni Ni Ni Ni Ni Ni Ni Ni Ni Ni Ni", "substrate_atoms": 40, "positions_from_the_learned_potential_A": [[0.0, 3.3, 6.88], [2.02, 2.53, 7.83], [4.04, 6.85, 7.5], [2.01, 5.77, 7.92], [4.04, 8.78, 8.79], [0.01, 2.94, 9.37], [2.02, 7.72, 9.26], [2.03, 1.47, 9.99], [0.0, 5.09, 10.52], [2.02, 3.71, 11.11], [4.04, 8.5, 11.12], [2.02, 7.4, 11.66], [0.0, 0.85, 12.44], [0.0, 4.55, 12.96], [2.02, 9.37, 12.96], [2.02, 3.22, 13.58], [0.0, 6.73, 14.18], [2.02, 5.4, 14.8], [0.0, 0.58, 14.8], [2.02, 9.09, 15.32], [0.0, 2.55, 16.11], [0.0, 6.25, 16.63], [2.02, 1.43, 16.63], [2.02, 4.91, 17.25], [0.0, 8.43, 17.85], [2.02, 7.09, 18.47], [0.0, 2.27, 18.47], [2.02, 1.15, 18.99], [4.04, 4.15, 19.87], [4.04, 7.89, 20.23], [2.02, 3.06, 20.4], [2.02, 6.51, 20.88], [4.02, 0.52, 21.48], [1.99, 8.81, 21.62], [0.0, 3.9, 22.26], [2.03, 2.86, 22.88], [0.02, 5.98, 23.38], [0.26, 0.33, 23.86], [2.0, 4.92, 24.01], [2.25, 8.46, 24.07], [2.35, 6.12, 36.32], [3.02, 4.92, 34.24], [1.68, 4.92, 32.17], [2.35, 6.12, 30.09], [3.02, 4.92, 28.02], [1.68, 4.92, 25.94], [2.35, 8.53, 36.32], [3.02, 7.33, 34.24], [1.68, 7.33, 32.17], [2.35, 8.53, 30.09], [3.02, 7.33, 28.02], [1.68, 7.33, 25.94], [0.33, 7.33, 36.32], [1.0, 6.12, 34.24], [3.7, 6.12, 32.17], [0.33, 7.33, 30.09], [1.0, 6.12, 28.02], [3.7, 6.12, 25.94], [2.35, 1.3, 36.32], [3.02, 0.1, 34.24], [1.68, 0.1, 32.17], [2.35, 1.3, 30.09], [3.02, 0.1, 28.02], [1.68, 0.1, 25.94], [0.33, 0.1, 36.32], [1.0, 8.53, 34.24], [3.7, 8.53, 32.17], [0.33, 0.1, 30.09], [1.0, 8.53, 28.02], [3.7, 8.53, 25.94], [2.35, 3.71, 36.32], [3.02, 2.51, 34.24], [1.68, 2.51, 32.17], [2.35, 3.71, 30.09], [3.02, 2.51, 28.02], [1.68, 2.51, 25.94], [0.33, 2.51, 36.32], [1.0, 1.3, 34.24], [3.7, 1.3, 32.17], [0.33, 2.51, 30.09], [1.0, 1.3, 28.02], [3.7, 1.3, 25.94], [0.33, 4.92, 36.32], [1.0, 3.71, 34.24], [3.7, 3.71, 32.17], [0.33, 4.92, 30.09], [1.0, 3.71, 28.02], [3.7, 3.71, 25.94]], "relaxed_positions_A": [[0.0, 3.3, 6.88], [2.02, 2.53, 7.83], [4.04, 6.85, 7.5], [2.01, 5.77, 7.92], [4.04, 8.78, 8.79], [0.01, 2.94, 9.37], [2.02, 7.72, 9.26], [2.03, 1.47, 9.99], [0.0, 5.09, 10.52], [2.02, 3.71, 11.11], [4.04, 8.5, 11.12], [2.02, 7.4, 11.66], [0.0, 0.85, 12.44], [0.0, 4.55, 12.96], [2.02, 9.37, 12.96], [2.02, 3.22, 13.58], [0.0, 6.73, 14.18], [2.02, 5.4, 14.8], [0.0, 0.58, 14.8], [2.02, 9.09, 15.32], [0.0, 2.55, 16.11], [0.0, 6.25, 16.63], [2.02, 1.43, 16.63], [2.02, 4.91, 17.25], [0.0, 8.43, 17.85], [2.02, 7.09, 18.47], [0.0, 2.27, 18.47], [2.02, 1.15, 18.99], [4.04, 4.17, 19.84], [4.03, 7.91, 20.24], [2.02, 3.08, 20.37], [2.01, 6.51, 20.85], [4.03, 0.51, 21.49], [1.99, 8.79, 21.66], [-0.01, 3.92, 22.23], [2.02, 2.87, 22.83], [-0.01, 6.01, 23.36], [0.19, 0.29, 23.92], [1.99, 4.97, 23.87], [2.17, 8.42, 24.11], [2.39, 6.12, 36.27], [3.07, 4.91, 34.19], [1.72, 4.91, 32.12], [2.38, 6.11, 30.09], [3.02, 4.89, 28.07], [1.7, 4.89, 25.77], [2.39, 8.52, 36.27], [3.07, 7.32, 34.19], [1.72, 7.32, 32.12], [2.37, 8.53, 30.09], [3.03, 7.33, 28.1], [1.67, 7.27, 26.06], [0.37, 7.32, 36.27], [1.05, 6.12, 34.19], [3.74, 6.12, 32.12], [0.36, 7.32, 30.09], [1.03, 6.1, 28.06], [3.7, 6.09, 26.19], [2.39, 1.3, 36.27], [3.07, 0.09, 34.19], [1.72, 0.09, 32.12], [2.37, 1.3, 30.08], [3.03, 0.1, 28.04], [1.66, 0.15, 25.96], [0.37, 0.09, 36.27], [1.05, 8.52, 34.19], [3.74, 8.52, 32.12], [0.35, 0.1, 30.08], [1.01, 8.53, 28.04], [3.69, 8.52, 26.03], [2.39, 3.71, 36.27], [3.07, 2.5, 34.19], [1.72, 2.5, 32.12], [2.37, 3.7, 30.09], [3.02, 2.5, 28.06], [1.67, 2.51, 26.01], [0.37, 2.5, 36.27], [1.05, 1.3, 34.19], [3.74, 1.3, 32.12], [0.35, 2.5, 30.08], [1.0, 1.29, 28.02], [3.69, 1.36, 25.99], [0.37, 4.91, 36.27], [1.05, 3.71, 34.19], [3.74, 3.71, 32.12], [0.36, 4.91, 30.09], [1.01, 3.71, 28.01], [3.7, 3.7, 26.05]], "largest_force_eV_per_A": 0.036}, "run_times": ["structure search with the learned potential PET-MAD and D3 (88 atoms): 193 s on 16 vCPUs (Intel Xeon).", "r²SCAN+rVV10 potentials and edges of a bulk crystal in our DFT code (8 atoms): 5 s on 16 vCPUs (AMD EPYC).", "HSE06 band edges of a bulk crystal in our DFT code (8 atoms): 14 s on 16 vCPUs (Intel Xeon).", "r²SCAN+rVV10 relaxation of a slab in our DFT code, 3 runs (40 to 88 atoms): 36 to 933 s each on 16 vCPUs (AMD EPYC, Intel Xeon).", "r²SCAN+rVV10 single point of a slab in our DFT code (88 atoms): 517 s on 60 vCPUs (AMD EPYC).", "r²SCAN+rVV10 single point of a slab in our DFT code, 2 runs (40 to 48 atoms): 37 to 51 s each on 16 vCPUs (AMD EPYC)."]}